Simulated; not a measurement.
{"formula": "CaB2S4", "space_group": "Cccm", "property": "elastic stiffness", "method": {"name": "r²SCAN, from the stresses under strains of about 1% with the atoms relaxed, at 0 K", "program": "dft", "known_error": "In our tests of r²SCAN on semiconductors and insulators without moments, the bulk modulus was typically 6% from the measured one (167 crystals), and the shear modulus 4%, mostly too high (57)."}, "notes": ["The constants are the independent ones, in Voigt's notation, with x along a and y in the plane of a and b.", "The first three moduli are a polycrystal's, as Hill's means of Reuss's and Voigt's bounds, and they give the sound speeds and the Debye temperature. The hydrostatic bulk modulus is a single crystal's, in the limit of zero pressure. The minimum conductivity is Cahill's estimate of what vibrations alone would carry in the same solid fully disordered, at high temperature, and isn't the crystal's.", "An elastically stable crystal can still have unstable vibrations.", "The remaining notes are on the crystal's structure and ground state.", "The gap in r²SCAN is typically 20 to 30% too narrow, by our tests."], "structure": {"cell": {"a": 5.179, "b": 9.852, "c": 9.879}, "sites": [["Ca", "4a", 0, 0, 0.25], ["B", "8l", 0.0004, 0.2549, 0], ["S", "8k", 0.25, 0.25, 0.1454], ["S", "8l", 0.2427, 0.8955, 0]], "relaxed_in": "r²SCAN", "starting_structure": "a guess, made by putting other elements into another crystal's structure, and relaxing or resizing it with learned potentials"}, "values": {"bulk_modulus_GPa": 53.7, "shear_modulus_GPa": 34.8, "young_modulus_GPa": 85.9, "poisson_ratio": 0.23, "elastically_stable": true, "elastic_constants_GPa": {"C11": 192, "C12": 21.2, "C13": 21.2, "C22": 91.5, "C23": 23.3, "C33": 92.0, "C44": 20.9, "C55": 28.9, "C66": 35.1}, "density_g_per_cm3": 2.5, "hydrostatic_bulk_modulus_GPa": 51.2, "bulk_modulus_bounds_GPa": [51.2, 56.3], "shear_modulus_bounds_GPa": [32.0, 37.6], "universal_anisotropy_index": 0.97, "bulk_over_shear_modulus": 1.54, "young_moduli_along_x_y_z_GPa": [184, 84.3, 84.7], "linear_compressibilities_along_x_y_z_per_TPa": [3.44, 8.09, 8.03], "longitudinal_sound_speed_km_per_s": 6.33, "transverse_sound_speed_km_per_s": 3.73, "mean_sound_speed_km_per_s": 4.13, "debye_temperature_K": 469, "minimum_lattice_thermal_conductivity_W_per_m_K": 1.1}, "ground_state": {"method": "r²SCAN", "program": "dft", "energy_above_hull_meV_per_atom": 0, "magnetic_order": "none"}, "run_times": {"this_property": ["r²SCAN relaxation in a fixed cell for the elastic constants, 7 runs (14 atoms, 108 k-points): from 6 s (1 step) to 14 s (4 steps) on 16 vCPUs (AMD EPYC), summing to 78 s."]}}